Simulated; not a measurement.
{"material": "Fm-3m KH(100) on P4₂/mnm GeO₂(100)", "family": "junctions of semiconductors and insulators", "design": {"substrate": "GeO2", "film": "KH", "fit": 1}, "method": "One abrupt interface between two stoichiometric slabs in vacuum, at 0 K, with the film strained to the substrate. Indices are on the axes of each space group's standard setting. Each crystal was relaxed beforehand in r²SCAN+rVV10 in VASP. The learned potential PET-MAD ranked its faces and endings, and with D3 chose the arrangement, and but for magnetic metals and some other magnets set the film's thinning and inner displacements and each slab's far face, which DFT holds as they are. r²SCAN+rVV10 in our DFT code (PAW, 480 eV, dipole correction) relaxed up to 6 Å on each side of the interface, and the same atoms of each slab alone, for up to three pairs of endings. The values are those of the pair with the highest work of separation less the cost of its two cuts, which is the potential's less what the bare slabs gain in DFT. Band edges are those of the unstrained bulk crystals in HSE06, plus any spin–orbit shift from r²SCAN in VASP, lined up by the atoms' potentials in each slab's middle, and followed to the interface along any field there.", "check_against_measurements": {"summary": "The valence offsets were compared with published measurements on 103 pairs, whatever face was measured, and the conduction offsets on 40, many of them derived from measured gaps. They were 0.91 and 0.93 eV off (root mean square). Half of the valence offsets were within 0.38 eV, but 19 missed by over 1 eV, and the worst by 3.9 eV. Sorted afterwards, those with a face that is said to be made neutral by a partly filled plane, or with a warning of a field, did no better than predicting no change, and those with a gap of over 6 eV were about 1.2 eV off. The work and the dipole are unchecked. About a fifth of the library was added after this comparison: most of its magnets, ordered alloys and semimetals, every crystal of over 24 atoms, and those with Pr, Nd or a noble gas.", "properties": {"valence offset": {"bar": "missed, with a mean error in a change of 0.92 eV, against a bar of 0.35 and 1.76 for predicting no change", "least_change_taken_as_resolved": "0.95 eV"}, "conduction offset": {"bar": "missed, with a mean error in a change of 0.70 eV, against a bar of 0.35 and 1.42 for predicting no change", "least_change_taken_as_resolved": "0.95 eV"}}}, "known_limit": "Our DFT code often warns that a k-mesh, which is shifted off Γ, lacks the crystal's symmetry. For 107 bulk crystals with that warning, the HSE06 gaps were within 0.1 eV of VASP's. Its effect on the slabs is untested.", "warnings": ["Nothing tests how far the two crystals would react in time, or whether this interface could be grown. Other faces, endings or oxygen contents can give very different values."], "caution": "Some of these results are doubtful; see the notes after them.", "substrate": {"formula": "GeO2", "space_group": "P4_2/mnm", "lattice_lengths_A": [4.4, 4.4, 2.875], "face": "(100)", "cells_in_the_ending": 1, "outer_planes_before_relaxing": "O, Ge at 0.9 Å, O at 1.7 Å, O at 2.2 Å", "on_the_relaxed_bare_face": "each element's outermost atom lies at a depth of 0.0 Å for O and 1.0 Å for Ge", "hse06_gap_eV": 3.75, "r2scan_rvv10_gap_without_spin_orbit_coupling_eV": 2.51, "spin_orbit_coupling_included": true, "bare_ionisation_energy_eV": 9.57, "bare_electron_affinity_eV": 5.82}, "film": {"formula": "KH", "space_group": "Fm-3m", "lattice_lengths_A": [5.623, 5.623, 5.623], "face": "(100)", "cells_in_the_ending": 1, "outer_planes_before_relaxing": "KH, KH at 2.8 Å", "on_the_relaxed_bare_face": "each element's outermost atom lies at a depth of 0.0 Å for K and 0.0 Å for H", "note": "The lattice lengths are the unstrained crystal's, and the bare levels the strained film's.", "hse06_gap_eV": 4.51, "r2scan_rvv10_gap_without_spin_orbit_coupling_eV": 3.82, "spin_orbit_coupling_included": false, "bare_ionisation_energy_eV": 4.58, "bare_electron_affinity_eV": 0.08}, "fit": "3 cells of KH(100) on 4 of GeO₂(100), with [001] along [001], in 50.6 Å² and 138 atoms; the film is strained by +4.3% and +2.3% in the plane and −0.6% along its normal", "values": {"valence_offset_eV": 3.41, "conduction_offset_eV": 4.17, "work_of_separation_J_per_m2": 0.29, "shortest_distance_across_A": 3.01, "interface_dipole_eV": -1.57, "alignment": "staggered (type II), with the lower conduction edge in GeO₂ and the higher valence edge in KH"}, "standard_errors": {"valence_offset_eV": 0.2, "conduction_offset_eV": 0.2, "interface_dipole_eV": 0.2}, "definitions": {"valence_offset_eV": "The film's valence edge less the substrate's.", "conduction_offset_eV": "The film's conduction edge less the substrate's.", "work_of_separation_J_per_m2": "The energy to part the interface into two relaxed slabs, with the film still strained.", "shortest_distance_across_A": "The shortest distance between an atom of the substrate and one of the film.", "interface_dipole_eV": "How far joining raises the film's levels against the substrate's, from where a common vacuum level puts them.", "standard_errors": "Rough allowances for tied endings, a field in a slab, charge in r²SCAN's bands or a semimetal's gap on the k-mesh. They aren't statistical, and leave out the method's own error."}, "search": ["the learned potential PET-MAD, with D3's dispersion, relaxed 32 placings, and has a work of separation of 0.55 J/m² for this one", "GeO₂ ends, before relaxing and in one cell of its face, in O, Ge at 0.9 Å, O at 1.7 Å, O at 2.2 Å", "KH ends, before relaxing and in one cell of its face, in KH, KH at 2.8 Å"], "other_endings": [], "bonding": "shortest distance across 3.01 Å (K–O, the film's atom first); contacts within 1.17 times their covalent radii and 0.7 Å of both atoms' shortest: K–O 7.9 per nm² at 3.01–3.02 Å, K–Ge 2.0 per nm² at 3.64 Å", "structure": {"cell_A": [[-5.751, 0.0, 0.0], [-2.875, -8.799, 0.0], [0.0, 0.0, 50.4]], "symbols": "O Ge O O Ge O O Ge O O Ge O O Ge O O Ge O O Ge O O Ge O O Ge O O Ge O O Ge O O Ge O O Ge O O Ge O O Ge O O Ge O O Ge O O Ge O O Ge O O Ge O O Ge O O Ge O O Ge O O Ge O O Ge O O Ge O O Ge O O Ge O O Ge O O Ge O O Ge O O Ge O K H K H K H K H K H K H K H K H K H K H K H K H K H K H K H K H K H K H K H K H K H", "substrate_atoms": 96, "positions_from_the_learned_potential_A": [[-5.75, -2.8, 6.71], [-4.31, -2.27, 7.68], [-5.75, -1.2, 8.45], [-4.31, -3.48, 9.07], [-5.75, -4.4, 9.88], [-4.31, -0.85, 10.73], [-5.75, -3.05, 11.23], [-4.31, -2.2, 12.08], [-5.75, -1.34, 12.94], [-4.31, -3.54, 13.43], [-5.75, -4.4, 14.28], [-4.31, -0.86, 15.14], [-5.75, -3.06, 15.63], [-4.31, -2.2, 16.48], [-5.75, -1.34, 17.34], [-4.31, -3.54, 17.83], [-5.75, -4.4, 18.68], [-4.31, -0.84, 19.57], [-5.75, -3.05, 20.07], [-4.31, -2.19, 20.88], [-5.75, -1.29, 21.75], [-4.31, -3.39, 22.33], [-5.75, -4.45, 23.05], [-4.3, -0.54, 24.11], [-2.88, -2.8, 6.71], [-1.44, -2.27, 7.68], [-2.88, -1.2, 8.45], [-1.44, -3.48, 9.07], [-2.88, -4.4, 9.88], [-1.44, -0.85, 10.73], [-2.88, -3.05, 11.23], [-1.44, -2.2, 12.08], [-2.88, -1.34, 12.94], [-1.44, -3.54, 13.43], [-2.88, -4.4, 14.28], [-1.44, -0.86, 15.14], [-2.88, -3.06, 15.63], [-1.44, -2.2, 16.48], [-2.88, -1.34, 17.34], [-1.44, -3.54, 17.83], [-2.88, -4.4, 18.68], [-1.44, -0.84, 19.57], [-2.88, -3.05, 20.07], [-1.44, -2.19, 20.88], [-2.87, -1.28, 21.75], [-1.44, -3.39, 22.33], [-2.87, -4.47, 23.09], [-1.44, -0.54, 24.11], [-5.75, -7.2, 6.71], [-4.31, -6.67, 7.68], [-5.75, -5.6, 8.45], [-4.31, -7.88, 9.07], [-5.75, -8.8, 9.88], [-4.31, -5.25, 10.73], [-5.75, -7.45, 11.23], [-4.31, -6.6, 12.08], [-5.75, -5.74, 12.94], [-4.31, -7.94, 13.43], [-2.88, 0.0, 14.28], [-4.31, -5.26, 15.14], [-5.75, -7.46, 15.63], [-4.31, -6.6, 16.48], [-5.75, -5.74, 17.34], [-4.31, -7.94, 17.83], [-2.88, 0.0, 18.68], [-4.31, -5.24, 19.57], [-5.75, -7.46, 20.07], [-4.31, -6.59, 20.87], [-5.75, -5.69, 21.73], [-4.31, -7.79, 22.33], [-2.87, -0.04, 23.07], [-4.33, -4.96, 24.1], [-2.88, -7.2, 6.71], [-7.19, -6.67, 7.68], [-2.88, -5.6, 8.45], [-7.19, -7.88, 9.07], [-2.88, -8.8, 9.88], [-7.19, -5.25, 10.73], [-2.88, -7.45, 11.23], [-7.19, -6.6, 12.08], [-2.88, -5.74, 12.94], [-7.19, -7.94, 13.43], [0.0, 0.0, 14.28], [-7.19, -5.26, 15.14], [-2.88, -7.46, 15.63], [-7.19, -6.6, 16.48], [-2.88, -5.74, 17.34], [-7.19, -7.94, 17.83], [0.0, 0.0, 18.68], [-7.19, -5.24, 19.57], [-2.87, -7.45, 20.07], [-7.19, -6.59, 20.87], [-2.88, -5.69, 21.74], [-7.19, -7.79, 22.33], [-5.75, -0.07, 23.08], [-7.17, -4.96, 24.1], [-2.86, -1.59, 43.69], [-5.74, -1.59, 43.65], [-5.73, -1.58, 40.9], [-2.86, -7.45, 40.91], [-2.86, -1.59, 38.11], [-5.74, -1.59, 38.11], [-5.74, -1.59, 35.31], [-5.74, -4.52, 35.31], [-2.86, -1.59, 32.52], [-5.74, -1.59, 32.52], [-5.75, -1.58, 29.63], [-2.88, -1.52, 29.85], [-2.88, -1.46, 26.62], [-5.76, -1.57, 27.07], [-5.74, -4.52, 43.69], [-2.87, -4.53, 43.65], [-2.85, -4.51, 40.9], [-2.86, -1.59, 40.91], [-5.74, -4.52, 38.11], [-2.86, -4.52, 38.11], [-2.86, -4.52, 35.31], [-2.86, -7.45, 35.31], [-5.74, -4.52, 32.52], [-2.86, -4.52, 32.52], [-2.87, -4.46, 29.66], [-5.76, -4.51, 29.85], [-5.76, -4.54, 26.71], [-2.88, -4.47, 27.11], [-2.86, -7.46, 43.69], [-5.74, -7.46, 43.65], [-5.73, -7.45, 40.9], [-5.74, -4.52, 40.91], [-2.86, -7.45, 38.11], [-5.74, -7.45, 38.11], [-5.74, -7.45, 35.31], [-2.86, -1.59, 35.31], [-2.86, -7.45, 32.52], [-5.74, -7.45, 32.52], [-5.75, -7.43, 29.61], [-2.88, -7.41, 29.81], [-2.88, -7.39, 26.67], [-5.76, -7.42, 27.02]], "relaxed_positions_A": [[-5.75, -2.8, 6.71], [-4.31, -2.27, 7.68], [-5.75, -1.2, 8.45], [-4.31, -3.48, 9.07], [-5.75, -4.4, 9.88], [-4.31, -0.85, 10.73], [-5.75, -3.05, 11.23], [-4.31, -2.2, 12.08], [-5.75, -1.34, 12.94], [-4.31, -3.54, 13.43], [-5.75, -4.4, 14.28], [-4.31, -0.86, 15.14], [-5.75, -3.06, 15.63], [-4.31, -2.2, 16.48], [-5.75, -1.34, 17.34], [-4.31, -3.54, 17.83], [-5.75, -4.4, 18.68], [-4.31, -0.85, 19.54], [-5.75, -3.06, 20.05], [-4.31, -2.2, 20.89], [-5.75, -1.29, 21.72], [-4.31, -3.4, 22.33], [-5.75, -4.47, 23.06], [-4.31, -0.58, 24.09], [-2.88, -2.8, 6.71], [-1.44, -2.27, 7.68], [-2.88, -1.2, 8.45], [-1.44, -3.48, 9.07], [-2.88, -4.4, 9.88], [-1.44, -0.85, 10.73], [-2.88, -3.05, 11.23], [-1.44, -2.2, 12.08], [-2.88, -1.34, 12.94], [-1.44, -3.54, 13.43], [-2.88, -4.4, 14.28], [-1.44, -0.86, 15.14], [-2.88, -3.06, 15.63], [-1.44, -2.2, 16.48], [-2.88, -1.34, 17.34], [-1.44, -3.54, 17.83], [-2.88, -4.4, 18.68], [-1.44, -0.85, 19.54], [-2.87, -3.06, 20.05], [-1.44, -2.2, 20.89], [-2.88, -1.28, 21.73], [-1.44, -3.4, 22.33], [-2.88, -4.48, 23.11], [-1.45, -0.58, 24.09], [-5.75, -7.2, 6.71], [-4.31, -6.67, 7.68], [-5.75, -5.6, 8.45], [-4.31, -7.88, 9.07], [-5.75, -8.8, 9.88], [-4.31, -5.25, 10.73], [-5.75, -7.45, 11.23], [-4.31, -6.6, 12.08], [-5.75, -5.74, 12.94], [-4.31, -7.94, 13.43], [-2.88, 0.0, 14.28], [-4.31, -5.26, 15.14], [-5.75, -7.46, 15.63], [-4.31, -6.6, 16.48], [-5.75, -5.74, 17.34], [-4.31, -7.94, 17.83], [-2.88, 0.0, 18.68], [-4.31, -5.26, 19.54], [-5.75, -7.46, 20.05], [-4.31, -6.6, 20.89], [-5.75, -5.69, 21.71], [-4.31, -7.8, 22.32], [-2.88, -0.04, 23.09], [-4.33, -5.0, 24.09], [-2.88, -7.2, 6.71], [-7.19, -6.67, 7.68], [-2.88, -5.6, 8.45], [-7.19, -7.88, 9.07], [-2.88, -8.8, 9.88], [-7.19, -5.25, 10.73], [-2.88, -7.45, 11.23], [-7.19, -6.6, 12.08], [-2.88, -5.74, 12.94], [-7.19, -7.94, 13.43], [0.0, 0.0, 14.28], [-7.19, -5.26, 15.14], [-2.88, -7.46, 15.63], [-7.19, -6.6, 16.48], [-2.88, -5.74, 17.34], [-7.19, -7.94, 17.83], [0.0, 0.0, 18.68], [-7.19, -5.25, 19.54], [-2.87, -7.46, 20.05], [-7.19, -6.6, 20.89], [-2.87, -5.68, 21.73], [-7.19, -7.8, 22.32], [-5.75, -0.09, 23.09], [-7.17, -4.99, 24.09], [-2.88, -1.55, 43.56], [-5.76, -1.56, 43.53], [-5.74, -1.54, 40.77], [-2.88, -7.42, 40.78], [-2.88, -1.55, 37.98], [-5.75, -1.55, 37.98], [-5.75, -1.55, 35.19], [-5.75, -4.48, 35.19], [-2.88, -1.55, 32.39], [-5.75, -1.55, 32.39], [-5.75, -1.57, 29.59], [-2.88, -1.53, 29.61], [-2.88, -1.48, 26.6], [-5.75, -1.61, 26.92], [-5.75, -4.49, 43.56], [-2.88, -4.49, 43.53], [-2.87, -4.48, 40.77], [-2.88, -1.55, 40.78], [-5.75, -4.48, 37.98], [-2.88, -4.48, 37.98], [-2.88, -4.48, 35.19], [-2.88, -7.42, 35.19], [-5.75, -4.48, 32.39], [-2.88, -4.48, 32.39], [-2.88, -4.46, 29.61], [-5.75, -4.51, 29.62], [-5.75, -4.56, 26.71], [-2.88, -4.43, 26.94], [-2.88, -7.42, 43.56], [-5.76, -7.42, 43.53], [-5.74, -7.41, 40.77], [-5.75, -4.48, 40.78], [-2.88, -7.42, 37.98], [-5.75, -7.42, 37.98], [-5.75, -7.42, 35.19], [-2.88, -1.55, 35.19], [-2.88, -7.42, 32.39], [-5.75, -7.42, 32.39], [-5.75, -7.43, 29.58], [-2.88, -7.41, 29.57], [-2.88, -7.4, 26.68], [-5.75, -7.41, 26.82]], "largest_force_eV_per_A": 0.038}, "notes_on_the_results": {"warnings": ["The slab of GeO₂ carries a field, by which its levels are put 0.19 eV lower at the interface than in its middle. The values are less sure for that.", "In r²SCAN's narrower gaps the two crystals' bands overlap, so charge that passes between them may make the offsets too small."]}, "run_times": ["structure search with the learned potential PET-MAD and D3 (138 atoms): 341 s on 16 vCPUs (Intel Xeon).", "r²SCAN+rVV10 potentials and edges of a bulk crystal in our DFT code, 2 runs (2 to 6 atoms): 4 to 6 s each on 16 vCPUs (AMD EPYC, Intel Xeon).", "HSE06 band edges of a bulk crystal in our DFT code, 2 runs (2 to 6 atoms): 4 to 5 s each on 16 vCPUs (AMD EPYC).", "r²SCAN+rVV10 relaxation of a slab in our DFT code, 3 runs (42 to 138 atoms): 25 to 290 s each on 16 vCPUs (AMD EPYC).", "r²SCAN+rVV10 single point of a slab in our DFT code, 3 runs (42 to 138 atoms): 21 to 173 s each on 16 vCPUs (AMD EPYC)."]}